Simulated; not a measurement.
{"formula": "PtSiS", "space_group": "Pbca", "property": "orbital make-up of the electronic states", "method": {"name": "r²SCAN, with Löwdin's projections of the states", "program": "our DFT code", "known_error": "In our tests on 61 crystals, our DFT code and VASP agreed within 0.05 eV on a centre and 1 point on a share nine times in ten, but another choice of orbitals often changes a share by 10 to 60% of itself, and typically moves a centre by 0.1 eV, or by 0.3 for an early metal's d and 0.7 for a metal's p."}, "notes": ["Our DFT code projects the states on free atoms' orbitals, made orthogonal by Löwdin's method, and our own script averages over energy, so counts and shares are approximate.", "A shell's centre is the mean energy of the middle 80% of its filled states, over all its element's atoms, and its marks are the means around their 10% and 90% points. Its count includes its share of the bonds, so a formally empty shell has one too.", "Energies are from the valence-band top, and states are counted down to −12 eV, or −17 for Si 3p and S 3p. A shell may have gaps between its marks, so its centre is a mean and needn't be a level. Weight in a distant band can pull a mark far out, and the centre too.", "The shares of the highest filled and the lowest empty state are means over any states that are degenerate with them. Those within 0.3 eV can differ, since a flatter band nearby can outweigh that state.", "The rest of the states lies in shells that aren't named, such as most elements' outer s, or in no orbital, as between the atoms. Most metals' empty p shells aren't projected on, so their neighbours' counts and shares take in part of that weight.", "These states are calculated without spin–orbit coupling, which would split Pt 5d.", "The remaining notes are on the crystal's structure and ground state.", "The gap in r²SCAN is typically 20 to 30% too narrow, by our tests."], "values": {"filled_shells": {"Pt 5d": {"electrons_per_atom": 8.8, "centre_eV": -3.72, "lower_mark_eV": -6.1, "upper_mark_eV": -1.9}, "Si 3p": {"electrons_per_atom": 2.5, "centre_eV": -4.03, "lower_mark_eV": null, "upper_mark_eV": -0.9}, "S 3p": {"electrons_per_atom": 4.6, "centre_eV": -3.79, "lower_mark_eV": -7.0, "upper_mark_eV": -0.9}}, "shares_within_0.3_eV_of_the_valence_band_top_percent": {"S 3p": 51, "Si 3p": 23, "Pt 5d": 17, "the rest": 10}, "shares_within_0.3_eV_of_the_conduction_band_bottom_percent": {"Pt 5d": 33, "Si 3p": 17, "S 3p": 16, "the rest": 33}, "shares_of_the_highest_filled_state_percent": {"S 3p": 47, "Si 3p": 26, "Pt 5d": 21, "the rest": 6}, "shares_of_the_lowest_empty_state_percent": {"Pt 5d": 39, "S 3p": 12, "Si 3p": 10, "the rest": 39}}, "structure": {"cell": {"a": 5.802, "b": 5.831, "c": 11.79}, "sites": [["Pt", "8c", 0.0131, 0.1977, 0.1216], ["Si", "8c", 0.1112, 0.6821, 0.5686], ["S", "8c", 0.1127, 0.0998, 0.3251]], "relaxed_in": "r²SCAN", "starting_structure": "a guess, made by putting other elements into another crystal's structure, and relaxing or resizing it with learned potentials"}, "ground_state": {"method": "r²SCAN", "program": "our DFT code", "energy_above_hull_meV_per_atom": 5, "magnetic_order": "none"}, "notes_on_the_results": {"notes": ["Part of Si 3p lies far down, among the s bands, which pull its lower mark down to −9.7 eV, so that isn't given as a value.", "The remaining notes are on the crystal's structure and ground state.", "The crystal lies 5 meV per atom above another structure of this formula, one built by analogy with a form of PtGeS, in space group Pca2_1."]}, "run_times": {"this_property": ["Our DFT code, r²SCAN single point with density of states (24 atoms, 75 k-points, 500-point k-mesh for the density of states): 35 s on 16 vCPUs (AMD EPYC)."]}}